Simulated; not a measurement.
{"formula": "LaFeSiN", "space_group": "P4/nmm", "property": "orbital make-up of the electronic states", "method": {"name": "r²SCAN, with Löwdin's projections of the states", "program": "our DFT code", "known_error": "In our tests on 61 crystals, our DFT code and VASP agreed within 0.05 eV on a centre and 1 point on a share nine times in ten, but another choice of orbitals often changes a share by 10 to 60% of itself, and typically moves a centre by 0.1 eV, or by 0.3 for an early metal's d and 0.7 for a metal's p."}, "notes": ["Our DFT code projects the states on free atoms' orbitals, made orthogonal by Löwdin's method, and our own script averages over energy, so counts and shares are approximate.", "A shell's centre is the mean energy of the middle 80% of its filled states, over all its element's atoms, and its marks are the means around their 10% and 90% points. Its count includes its share of the bonds, so a formally empty shell has one too.", "What a shell has below the lowest energy that is counted, as in the 2s bands of N, O and F, is left out, so its count can be short.", "Energies are from the Fermi level, and states are counted down to −12 eV. A shell may have gaps between its marks, so its centre is a mean and needn't be a level. Weight in a distant band can pull a mark far out, and the centre too.", "Densities of states are of both spins, and are converged to about 5%, except beside narrow peaks and in dips. Those at the Fermi level are averaged over about 0.1 eV, so beside a steep edge they take in its tail.", "The rest of the states lies in shells that aren't named, such as most elements' outer s, or in no orbital, as between the atoms. Most metals' empty p shells aren't projected on, so their neighbours' counts and shares take in part of that weight.", "The d shell of La is wide enough to take in part of the neighbours' states, so its weight in the filled states and at the Fermi level can be too high.", "The f shell of La is empty in the free atom, so its count is mixed in from other states, and its weight in the filled states and at the Fermi level depends much on the projection.", "The remaining notes are on the crystal's structure and ground state.", "r²SCAN can give a metal moments that are too large, or that the real one lacks, and can choose the wrong order."], "values": {"filled_shells": {"La 5d": {"electrons_per_atom": 1.7, "centre_eV": -3.25, "lower_mark_eV": -6.5, "upper_mark_eV": -0.7}, "La 4f": {"electrons_per_atom": 0.2, "centre_eV": -2.48, "lower_mark_eV": -5.3, "upper_mark_eV": -0.6}, "Fe 3d": {"electrons_per_atom": 6.8, "centre_eV": -2.52, "lower_mark_eV": -4.4, "upper_mark_eV": -0.9}, "Si 3p": {"electrons_per_atom": 2.6, "centre_eV": -3.62, "lower_mark_eV": -6.0, "upper_mark_eV": -1.1}, "N 2p": {"electrons_per_atom": 4.0, "centre_eV": -3.72, "lower_mark_eV": -5.6, "upper_mark_eV": -1.9}}, "states_at_the_fermi_level_per_eV_per_atom": 0.26, "mean_states_per_eV_per_atom_in_ranges_from_the_fermi_level": {"−1.5 to 0 eV": 0.49, "−0.3 to 0 eV": 0.27, "0 to 0.3 eV": 0.28, "0 to 1.5 eV": 0.5}, "shares_at_the_fermi_level_percent": {"Fe 3d": 37, "La 5d": 27, "Si 3p": 18, "N 2p": 6, "La 4f": 5, "the rest": 7}, "states_at_the_fermi_level_per_eV_per_atom_of_its_element": {"La 5d": 0.28, "La 4f": 0.052, "Fe 3d": 0.39, "Si 3p": 0.19, "N 2p": 0.066}}, "structure": {"origin_choice": 2, "cell": {"a": 3.797, "c": 8.634}, "sites": [["La", "2c", 0.25, 0.25, 0.3436], ["Fe", "2a", 0.75, 0.25, 0], ["Si", "2c", 0.25, 0.25, 0.839], ["N", "2c", 0.25, 0.25, 0.6336]], "relaxed_in": "r²SCAN", "starting_structure": "a guess, made by putting other elements into another crystal's structure, and relaxing or resizing it with learned potentials"}, "ground_state": {"method": "r²SCAN", "program": "our DFT code", "energy_above_hull_meV_per_atom": 0, "magnetic_order": "ferromagnetic"}, "notes_on_the_results": {"notes": ["Within 1.5 eV of the Fermi level the density of states, per eV and atom and averaged over about 0.1 eV, is highest (0.96) at −1.15 eV. Within 1.5 eV of the Fermi level it is lowest (0.25) at −0.05 eV."]}, "run_times": {"this_property": ["Our DFT code, r²SCAN single point with density of states (8 atoms, 324 k-points, 2,312-point k-mesh for the density of states, spin-polarised): 20 s on 16 vCPUs (AMD EPYC)."]}}